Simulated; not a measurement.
{"series": "Interstitials at the extrinsic stacking fault on (1 1 1) in diamond-cubic Ge", "what_changes": "the guest", "about": "These values are gathered from the members' own records, and the series may have further members that aren't given here. A pair of members is compared in the methods that have both. The methods disagree on it if two put it in opposite orders, each by more than any stated margin, and it's otherwise too close to tell if one is within that margin. Signs are counted likewise. A percentage is null where the mean size is within the margin. Agreement between methods doesn't show that they're right.", "quantities": [{"quantity": "the segregation energy on the lowest site found in or beside the fault, in eV", "methods_and_checks": ["Each energy is against a site far from the fault, and is negative where the fault binds the guest. r²SCAN relaxed a member in VASP 6.6.1, with plane waves and PAW, and any other functional is a single point on that structure, scaled to its own volume but for HSE06, which had one k-point and adds r²SCAN's change from that to its mesh. No segregation energy has been checked against a measurement. Any checks and tests that are quoted were made in another program, our DFT code, on like cells. On 33 cases in semiconductors, the two programs' segregation energies differed on average by 0.005 eV (2%) in r²SCAN and 0.004 (2%) in HSE06, and at most by 0.04 of 1.5 eV."], "members": [{"member": "interstitial H, at a charge of +1", "r2SCAN": -0.095, "HSE06": -0.085, "PBEsol": -0.099}, {"member": "interstitial He, neutral", "r2SCAN": -0.284, "HSE06": -0.273, "PBEsol": -0.246}, {"member": "interstitial Li, at a charge of +1", "r2SCAN": -0.094, "HSE06": -0.084, "PBEsol": -0.101}, {"member": "interstitial O, neutral", "r2SCAN": -0.078, "HSE06": -0.077, "PBEsol": -0.078}, {"member": "interstitial Na, at a charge of +1", "r2SCAN": -0.542, "HSE06": -0.539, "PBEsol": -0.515}, {"member": "interstitial Ar, neutral", "r2SCAN": -1.454, "HSE06": -1.423, "PBEsol": -1.294}, {"member": "interstitial K, at a charge of +1", "r2SCAN": -1.287, "HSE06": -1.267, "PBEsol": -1.16}, {"member": "interstitial Cr, at a charge of +1", "r2SCAN": -0.074, "HSE06": -0.112, "PBEsol": -0.007}, {"member": "interstitial Fe, neutral", "r2SCAN": -0.135, "HSE06": -0.04, "PBEsol": -0.169}, {"member": "interstitial Ni, neutral", "r2SCAN": -0.16, "HSE06": -0.111, "PBEsol": -0.159}, {"member": "interstitial Cu, at a charge of +1", "r2SCAN": -0.075, "HSE06": -0.062, "PBEsol": -0.07}, {"member": "interstitial Pd, neutral", "r2SCAN": -0.106, "HSE06": -0.087, "PBEsol": -0.072}, {"member": "interstitial Ag, at a charge of +1", "r2SCAN": -0.24, "HSE06": -0.23, "PBEsol": -0.171}, {"member": "interstitial Pt, neutral", "r2SCAN": -0.17, "HSE06": -0.154, "PBEsol": -0.146}, {"member": "interstitial Au, at a charge of +1", "r2SCAN": -0.129, "HSE06": -0.113, "PBEsol": -0.114}], "agreement": {"margin": 0.01, "all methods": {"on_each_member's_sign": {"agree": 14, "disagree": 0, "too_close_to_tell": 1}, "on_each_pair's_order": {"agree": 78, "disagree": 16, "too_close_to_tell": 11}}, "HSE06 against r2SCAN": {"on_each_member's_sign": {"agree": 15, "disagree": 0}, "on_each_pair's_order": {"agree": 82, "disagree": 9, "too_close_to_tell": 14}, "mean_difference": 0.0177, "mean_absolute_difference_as_percent_of_the_mean_size": 6.9, "mean_absolute_difference_in_changes_between_members_as_percent_of_their_mean_size": 7.0}, "PBEsol against r2SCAN": {"on_each_member's_sign": {"agree": 14, "disagree": 0, "too_close_to_tell": 1}, "on_each_pair's_order": {"agree": 92, "disagree": 3, "too_close_to_tell": 10}, "mean_difference": 0.0348, "mean_absolute_difference_as_percent_of_the_mean_size": 12.4, "mean_absolute_difference_in_changes_between_members_as_percent_of_their_mean_size": 14.4}}}]}